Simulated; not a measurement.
{"film": "amorphous In–Si oxide (In:Si = 14:1)", "defect": "an oxygen vacancy", "series": "Oxygen vacancies in amorphous In–Si oxide (In:Si = 14:1), from site to site", "method": "Plane-wave PAW DFT in our DFT code, at the one k-point (¼, ¼, ¼) and at the film's own fixed lattice. r²SCAN found the structures, with the middle of a smooth cutoff at 330 eV in the searches and then at 540 eV. HSE06, DD-PBE0 and HISS are single points at those structures, at 510 eV. DD-PBE0 has 1/ε∞ = 0.252 of exact exchange, by the film's calculated ε∞, and HISS is a double range-separated hybrid. An even number of electrons was relaxed without spin, and then tested for a lower magnetic state in r²SCAN, but in the hybrids only at saddles with a narrow gap. \"HSE06, relaxed\" is no single point, but has each structure converged again in HSE06. At each charge DFT relaxed starting structures about the site, and for a full shell that stayed there a learned potential proposed more. The lowest form at the site was taken, which needn't be the lowest in the cell. Where hops were searched, it then settled, step by step, into any lower minimum that it reaches with its electrons kept, either over less than 0.2 eV or, if that minimum is no hop away, by a way no higher than its lowest hop. Values are for the settled form unless they say otherwise. A vacancy lies at that O site of the perfect film which is left over when all O are matched to those by the least movement, so it can move while trapped electrons stay on some of the same metals. An ionised one often settles at another site, and its main level then includes that move. Annealing, which wasn't done, would let an ionised one find lower sites and the glass close up further about it, and so raise its levels. Where no other start held two electrons, some moved metals or an O by 1 to 3 Å to make room for them, and how fast such a form arises is unknown. A hop moves an O or H by over 1.5 Å to another site, or changes what an H is bonded to. It keeps any trapped electrons at every minimum and saddle on its way, and in r²SCAN has a barrier back of at least 0.15 eV. Its barrier is r²SCAN's highest saddle over the start, with no zero-point energy or correction for images. Where it has several, those within 0.1 eV of that one were tested too, and some lower ones, as where its prefactor is large. Its rate adds the waiting time over any of them that lengthens the wait by a quarter or more in some method. An untested one may still be the slowest. A rate is along that one way, and counts no time in any minimum but the start. A hop's end may fall further. A single hop may be undone, so these aren't the activation energies of diffusion. Climbing-image nudged elastic bands (NEBs) ran towards the likeliest neighbouring minima. A saddle was sought at each hump, and any that converged was relaxed down both sides, until saddles, or NEBs with no hump, joined the two ends, or a few rounds had run. The lowest hops found are given, with each sort of end in turn. Rates are from harmonic transition-state theory with quantum modes and no thermal expansion, times Skodje and Truhlar's tunnelling factor for a parabolic barrier. A prefactor is one saddle's rate divided by exp(−barrier/kT), so it includes the zero-point energy, which the barrier leaves out. Every method's rate has r²SCAN's prefactor, in which any other mode within 15 cm⁻¹ of zero counts as 15. The modes are the whole cell's, at the lower cutoff. Structures and charges are r²SCAN's. A metal counts as bonded to O and to H within 2.65 and 2.45 Å for In and 2.15 and 1.95 Å for Si. A bond to O is broken or made if it passes that by 0.15 Å on both sides. Coordinates are in Å from the O, the vacant site, the H or the middle of two H.", "film's_making": "The film is modelled by 6 cubic and periodic cells of 152 atoms, with no surface and no hydrogen of their own. They're fully oxidised (In at +3, Si at +4), so no cation dopes them, and they have no carriers. A learned potential cooled each from a melt, at 30 K/ps from 1,900 to 700 K, at no pressure. Its cations began mixed at random, and cells so small can't show whether they would separate. 1 more of this film's cells was dropped for beginning to crystallise. r²SCAN relaxed the cells to zero pressure, though a cube keeps a shear stress, mostly of 1 to 2 GPa, and aged them: it put a vacancy (neutral, and +2) or a proton at each O, or a hydride beside each metal atom, relaxed, undid that and relaxed again, and kept forms that were over 0.04 eV lower with no O–O or metal–metal bond. A wider search can still find lower ones. A sputtered or ALD film isn't made so, and its structure may differ.", "known_errors": "A random sample of defects was repeated, across some tens of amorphous oxides of In or Sn with various other cations. At the same structures, 55 r²SCAN barriers differed in VASP by 0.04 eV (root mean square; 5% of their mean). Against the RPA at the same structures, 227 barriers differed by 14% of their mean in r²SCAN, 8% in HSE06, 7% in DD-PBE0 and 18% in HISS (root mean squares). On average r²SCAN's were 7% lower, and HISS's 7% higher. The following tests are of the same methods in amorphous In–Ga–Zn oxides, and not in this film. At 34 sites r²SCAN's search was repeated with twice the effort and another seed. Of their 50 lowest barriers, 37 stayed within 0.05 eV. The rest moved by a median of 24%, and three several-fold, mostly as the defect began in another form. At the full cutoff and with opposite finite differences, 12 hops' r²SCAN prefactors moved by 0.08 of a decade (root mean square; 20%), but the harmonic approximation itself wasn't tested. Converged again in cells eight times as large, in r²SCAN at the lower cutoff, 61 barriers moved by 0.10 eV (root mean square; 12% of their mean), and most where the defect rearranges the film widely. Nine more had saddles whose filled level lay over r²SCAN's conduction edge or within 0.3 eV of it, and at least four of those ionised. Even with their electrons kept at the defect, the nine fell by 25% on average (17% in HSE06 at those structures), and two by over 75%. ", "lab_check": "Nothing that this method gives for defects in this film has been checked against measurements. Against six measured amorphous oxides with Sn or Mg, HSE06's gaps were on average 31% too narrow, and HISS's and DD-PBE0's 12 and 15% off (root mean squares). What follows is of the same method in oxides of In, Ga and Zn alone. We found no measured barrier or rate that is known to be this defect's, so these values are unchecked. Models of films' anneals and transistors' drift that were built on like calculations have missed their tests against measurements.", "cell": {"atoms": "In56 Si4 O92", "side_Å": 12.67, "film's_density_g/cm³": 6.66}, "site": "cell 5, site 80 (In4), an O that was chosen at random, apart from its cell's others", "charges": [{"charge": "+2", "start": {"vacant_O_site_in_the_perfect_film,_which_isn't_the_chosen_one": {"its_metals_(and_how_many_O_each_has)": "In at 2.13 Å (5 O), In at 2.19 Å (6 O), In at 2.21 Å (6 O), In at 2.35 Å (6 O)", "Bader_charge_e": -1.29, "electron's_potential_energy_over_the_mean_at_O_eV": 0.38}}, "search": "20 relaxations at neighbouring places, 59 NEBs and 54 saddles", "hops": [{"hop": "the vacancy moves", "saddles_on_the_way": 1, "film's_change": {"furthest_move": "O by 2.28 Å", "move_over_0.5_Å": "3 O and 1 In", "bonds_broken": "3 In–O", "bonds_made": "6 In–O"}, "saddle": {"its_unstable_mode_moves_most": "O", "moving_O's_metals": "In at 2.18 Å (6 O), In at 2.21 Å (5 O), In at 2.35 Å (5 O)", "atoms_within_3.5_Å_of_the_moving_O_xyz": "O 0.00 0.00 0.00; In 0.58 -1.53 -1.43; In -0.29 1.39 -1.69; In -0.19 -1.50 1.80; O -0.62 2.24 1.45; O 0.17 -2.77 0.19; In -2.30 1.07 1.18; O 0.76 -0.03 -2.86; In 2.90 0.55 0.58; O 2.69 -1.22 -0.56; O -1.99 -0.70 2.30; O -2.14 2.34 -0.66; O -1.53 -1.65 -2.46; O 0.84 2.99 -1.23; Si 0.68 2.34 2.39; O 2.01 2.42 1.44", "imaginary_wavenumber_cm⁻¹": 112}, "end": {"metals_about_the_emptied_site": "In2Si"}, "end_over_the_start_eV": {"r²SCAN": -0.4, "HSE06": -0.32, "DD-PBE0": -0.31, "HISS": -0.26, "HSE06, relaxed": -0.34}, "barrier_eV": {"r²SCAN": 0.51, "HSE06": 0.59, "DD-PBE0": 0.59, "HISS": 0.69, "HSE06, relaxed": 0.58}, "barrier's_range_across_methods": {"eV": 0.17, "percent_of_their_mean": 29}, "zero-point_change_eV": -0.03, "rates": {"100 °C": {"prefactor_THz": 16.0, "log10_of_the_rate_per_second": {"r²SCAN": 6.3, "HSE06": 5.2, "DD-PBE0": 5.2, "HISS": 3.9, "HSE06, relaxed": 5.4}, "range_in_decades": 2.4}, "250 °C": {"prefactor_THz": 14.0, "log10_of_the_rate_per_second": {"r²SCAN": 8.2, "HSE06": 7.5, "DD-PBE0": 7.4, "HISS": 6.5, "HSE06, relaxed": 7.6}, "range_in_decades": 1.7}, "400 °C": {"prefactor_THz": 14.0, "log10_of_the_rate_per_second": {"r²SCAN": 9.3, "HSE06": 8.7, "DD-PBE0": 8.7, "HISS": 8.0, "HSE06, relaxed": 8.8}, "range_in_decades": 1.3}}}, {"hop": "the vacancy moves", "saddles_on_the_way": 4, "film's_change": {"furthest_move": "O by 1.99 Å", "move_over_0.5_Å": "4 O, 1 Si and 3 In", "bonds_broken": "6 In–O and 1 Si–O", "bonds_made": "6 In–O and 1 Si–O"}, "saddle": {"its_unstable_mode_moves_most": "O", "moving_O's_metals": "In at 1.97 Å (5 O), In at 2.01 Å (6 O)", "atoms_within_3.5_Å_of_the_moving_O_xyz": "O 0.00 0.00 0.00; In -1.81 0.78 -0.02; In 1.96 0.31 0.29; O -1.63 -1.08 1.66; O 1.46 -1.76 1.28; In -0.09 -0.05 2.67; In -0.40 -2.59 0.86; O 0.67 1.17 -2.48; O 0.09 -2.70 -1.23; In -1.25 -1.40 -2.42; O 1.78 0.71 2.38; O -2.93 -0.67 -1.15; O 2.88 -0.74 -1.28; O -0.77 3.24 0.74", "imaginary_wavenumber_cm⁻¹": 131}, "end": {"metals_about_the_emptied_site": "In3"}, "end_over_the_start_eV": {"r²SCAN": 0.15, "HSE06": 0.31, "DD-PBE0": 0.31, "HISS": 0.44, "HSE06, relaxed": 0.3}, "barrier_eV": {"r²SCAN": 0.63, "HSE06": 0.69, "DD-PBE0": 0.7, "HISS": 0.76, "HSE06, relaxed": 0.69}, "barrier's_range_across_methods": {"eV": 0.13, "percent_of_their_mean": 19}, "zero-point_change_eV": -0.05, "other_saddles_that_slow_it": [{"over_r²SCAN's_highest_eV": {"r²SCAN": -0.24, "HSE06": -0.27, "DD-PBE0": -0.26, "HISS": -0.26}, "imaginary_wavenumber_cm⁻¹": 155, "zero-point_change_eV": -0.04, "prefactor_THz": {"100 °C": 12.0, "250 °C": 9.9, "400 °C": 9.1}}], "rates": {"100 °C": {"prefactor_THz": 210.0, "log10_of_the_rate_per_second": {"r²SCAN": 5.8, "HSE06": 5.0, "DD-PBE0": 4.9, "HISS": 4.1, "HSE06, relaxed": 5.0}, "range_in_decades": 1.8}, "250 °C": {"prefactor_THz": 190.0, "log10_of_the_rate_per_second": {"r²SCAN": 8.2, "HSE06": 7.6, "DD-PBE0": 7.6, "HISS": 6.9, "HSE06, relaxed": 7.6}, "range_in_decades": 1.3}, "400 °C": {"prefactor_THz": 180.0, "log10_of_the_rate_per_second": {"r²SCAN": 9.4, "HSE06": 9.0, "DD-PBE0": 9.0, "HISS": 8.5, "HSE06, relaxed": 9.0}, "range_in_decades": 0.9}}, "notes": ["Its rates count the other saddle given too, while the barrier and the prefactor beside them are those of r²SCAN's highest alone. A height over it is from single points at both saddles, as the search left them, with spin tested only at a narrow gap. Relaxed HSE06 takes HSE06's."]}, {"hop": "the vacancy moves", "saddles_on_the_way": 2, "film's_change": {"furthest_move": "O by 3.48 Å", "move_over_0.5_Å": "5 O and 1 In", "bonds_broken": "6 In–O", "bonds_made": "10 In–O"}, "saddle": {"its_unstable_mode_moves_most": "O", "moving_O's_metals": "In at 2.06 Å (4 O), In at 2.13 Å (6 O), In at 2.29 Å (5 O), In at 2.60 Å (6 O)", "atoms_within_3.5_Å_of_the_moving_O_xyz": "O 0.00 0.00 0.00; In 1.96 0.59 0.21; In -1.25 -1.73 0.10; In -1.51 1.61 -0.59; O -0.45 2.28 1.01; In -0.55 0.54 2.48; O -2.63 -0.10 -0.68; O 0.46 -2.49 -1.06; O -2.17 -0.69 1.90; O 2.54 -0.70 -1.40; In 0.66 -1.25 -2.83; O 2.77 -0.71 1.73; O 1.34 1.39 2.76; In 2.60 -2.31 -0.04", "imaginary_wavenumber_cm⁻¹": 118}, "end": {"metals_about_the_emptied_site": "In4"}, "end_over_the_start_eV": {"r²SCAN": 0.09, "HSE06": 0.22, "DD-PBE0": 0.22, "HISS": 0.33, "HSE06, relaxed": 0.2}, "barrier_eV": {"r²SCAN": 0.83, "HSE06": 0.93, "DD-PBE0": 0.94, "HISS": 1.04, "HSE06, relaxed": 0.91}, "barrier's_range_across_methods": {"eV": 0.21, "percent_of_their_mean": 23}, "zero-point_change_eV": -0.04, "rates": {"100 °C": {"prefactor_THz": 18.0, "log10_of_the_rate_per_second": {"r²SCAN": 2.0, "HSE06": 0.6, "DD-PBE0": 0.6, "HISS": -0.8, "HSE06, relaxed": 0.9}, "range_in_decades": 2.8}, "250 °C": {"prefactor_THz": 15.0, "log10_of_the_rate_per_second": {"r²SCAN": 5.2, "HSE06": 4.2, "DD-PBE0": 4.2, "HISS": 3.1, "HSE06, relaxed": 4.4}, "range_in_decades": 2.0}, "400 °C": {"prefactor_THz": 14.0, "log10_of_the_rate_per_second": {"r²SCAN": 6.9, "HSE06": 6.2, "DD-PBE0": 6.2, "HISS": 5.4, "HSE06, relaxed": 6.3}, "range_in_decades": 1.6}}}]}, {"charge": "0", "start": {"vacant_O_site_in_the_perfect_film": {"its_metals_(and_how_many_O_each_has)": "In at 2.08 Å (5 O), In at 2.16 Å (6 O), In at 2.21 Å (5 O), In at 2.31 Å (6 O)", "Bader_charge_e": -1.29, "electron's_potential_energy_over_the_mean_at_O_eV": -0.11}, "trapped_electrons": {"of_the_highest_filled_level": "In with 4 O has 25% (and gains 0.75 e), In with 5 O has 9% (and gains 0.27 e)", "closest_of_those_metals": "In–In at 3.10 Å, against 3.62 in the perfect film"}}, "search": "14 relaxations at neighbouring places, 16 NEBs and 15 saddles", "ionising": "It can give electrons to the conduction band. In r²SCAN the lowest such way found has its top 0.27 eV over the start. That is only an upper bound, and has no rate, since the band lies well over its true edge at this k-point.", "hops": "None with a converged saddle and its electrons trapped all the way was found within about 3.5 eV, which doesn't show that there is none.", "notes": ["The search went on past any minimum in which its electrons stayed on the same two metals, or in the same lone pair of a Sn, Sb or Ge, and counted that as its own site."]}], "note_on_the_runs": "A run of rough relaxations has up to four, with the time of all and the steps of the longest.", "run_times": ["rough r²SCAN relaxations of a search, in our DFT code, 11 runs (151 atoms): 93 to 994 s each on 4 vCPUs (AMD EPYC, Intel Xeon).", "rough r²SCAN bands, with their saddles and descents, in our DFT code, 75 runs (151 atoms): 161 to 5,510 s each on 4 vCPUs (AMD EPYC, Intel Xeon).", "r²SCAN saddle search and single point, in our DFT code, 4 runs (151 atoms): 196 to 463 s each on 8 vCPUs (AMD EPYC, Intel Xeon).", "single points in HSE06, DD-PBE0, HISS, with the search for lower states, in our DFT code, 6 runs (151 atoms): 532 to 924 s each on 16 vCPUs (AMD EPYC, Intel Xeon).", "HSE06 saddle search and single point, in our DFT code, 3 runs (151 atoms): 534 to 1,424 s each on 16 vCPUs (AMD EPYC).", "r²SCAN relaxation and single point, in our DFT code, 3 runs (151 atoms): 261 to 494 s each on 8 vCPUs (Intel Xeon).", "HSE06 relaxation and single point, in our DFT code, 3 runs (151 atoms): 425 to 542 s each on 16 vCPUs (AMD EPYC, Intel Xeon).", "the whole cell's rough r²SCAN force constants, by finite differences, in our DFT code, 5 runs (151 atoms): 139 to 169 s each on one H100.", "single points in r²SCAN, HSE06, DD-PBE0, HISS, with the search for lower states, in our DFT code, 2 runs (151 atoms): 41 to 65 s each on one H100."]}